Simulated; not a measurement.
{"property": "energy of slip along a plane", "host": "GaN", "host_structure": "zinc-blende", "slip": "slip by 1/2[1 -1 0] on (1 1 1), in the shuffle set", "series": ["The slip by 1/2[1 -1 0] on (1 1 1), in the shuffle set in zinc-blende crystals", "Slip in zinc-blende GaN"], "definition": "It's the generalised stacking-fault energy: the excess over the perfect crystal, for each unit of area, as the crystal above a plane slips on that below. Its highest value is the unstable fault energy, and isn't a dislocation's Peierls barrier. On the straight path the atoms and the cell relax only along the normal. Its second half mirrors its first. On the free path they also relax sideways, at right angles to the vector. No atom relaxes along the vector, and the plane keeps its smallest cell, so a lower route may exist.", "method": "r²SCAN, with plane waves and PAW, in a leaning periodic cell of 16 atoms with no vacuum, and one slip plane in its 21 Å. The learned potential PET-MAD mapped 121 shifts, up to 1.1 Å to either side of the straight path. Its lowest route gave the free path's starts. The plane waves faded out smoothly about a cutoff of 510 eV, with Gaussian smearing of 0.05 eV, and energies are taken to zero width. It was relaxed on 9×9×1 k-points, and its energy is on 14×14×1. The DFT code's search for lower electronic states ran on each final structure, and included magnetic ones. HSE06, PBEsol and LDA repeated the highest points as single points on r²SCAN's structures, at 480, 480 and 480 eV. The structures were scaled by 1.000 for PBEsol and 0.991 for LDA, which brings the pure host to that functional's own volume. HSE06 took the coarser mesh, and its energies add r²SCAN's change from that to the finer one. There is no spin–orbit coupling, and no vibration or temperature. Neighbours are listed out to 2.38 Å, or to 1.22 times the nearest one's distance if that is more.", "known_errors": "The energy of slip hasn't been checked against measurements. Cells half as long again moved six curves' tops by 0.3% on average. A search on a wider grid, with about four times the points, found no lower unbroken path for any of 20 curves drawn at random.", "geometry_r2SCAN": {"vector_in_the_printed_cells_ang": [1.59, -2.755, 0.0], "its_length_ang": 3.181, "gap_between_the_atomic_planes_ang": 1.948}, "straight_path": {"highest_energy_mJ_per_m2": {"r2SCAN": 2528, "HSE06": 2586, "PBEsol": 2346, "LDA": 2474}, "agreement": "The methods agree on the sign. They span 240, or 10% of their mean size.", "its_share_of_the_vector": 0.5, "steepest_slope_r2SCAN_GPa": 26.05, "curve_r2SCAN": {"share_of_the_vector": [0.083, 0.167, 0.25, 0.333, 0.417, 0.5], "energy_mJ_per_m2": [120, 480, 1052, 1732, 2305, 2528], "restoring_stress_GPa": [9.14, 17.9, 24.62, 25.29, 16.23, 0.0], "expansion_along_the_normal_ang": [0.0, 0.0, 0.01, 0.04, 0.07, 0.08], "gap_on_the_mesh_eV": [2.6, 2.52, 2.4, 2.24, 2.06, 1.98], "shortest_distance_across_the_plane_ang": ["Ga–N 1.96", "Ga–N 1.99", "Ga–N 2.06", "Ga–N 2.18", "Ga–N 2.33", "Ga–N 2.51"]}, "at_the_highest_point_r2SCAN": {"on_the_coarser_mesh_mJ_per_m2": 2530, "nearest_inequivalent_atoms": [{"element": "Ga", "height_ang": -3.61, "neighbours_ang": "3 N at 1.947, 1 N at 1.955", "bader_charge_e": 1.65}, {"element": "N", "height_ang": -1.65, "neighbours_ang": "1 Ga at 1.955, 3 Ga at 1.960", "bader_charge_e": -1.61}, {"element": "Ga", "height_ang": -0.97, "neighbours_ang": "3 N at 1.960", "bader_charge_e": 1.64}, {"element": "N", "height_ang": 0.97, "neighbours_ang": "3 Ga at 1.967", "bader_charge_e": -1.64}, {"element": "Ga", "height_ang": 1.67, "neighbours_ang": "1 N at 1.954, 3 N at 1.967", "bader_charge_e": 1.61}, {"element": "N", "height_ang": 3.63, "neighbours_ang": "3 Ga at 1.946, 1 Ga at 1.954", "bader_charge_e": -1.65}], "cell_ang": [[3.181, 0.0, 0.0], [1.59, 2.755, 0.0], [0.795, 0.459, 20.863]], "atoms_ang": ["N 4.771 2.755 0.934", "Ga 1.590 0.918 1.579", "N 1.590 0.918 3.531", "Ga 3.181 1.837 4.176", "N 3.181 1.837 6.128", "Ga 4.771 2.755 6.774", "N 4.771 2.755 8.729", "Ga 1.590 0.918 9.414", "N 3.976 2.296 11.350", "Ga 0.795 0.459 12.055", "N 0.795 0.459 14.009", "Ga 2.386 1.377 14.651", "N 2.386 1.377 16.603", "Ga 3.976 2.296 17.248", "N 3.976 2.296 19.200", "Ga 0.795 0.459 19.845"]}}, "free_path": "It leapt 2.3 Å sideways between two points, past a ridge that wasn't calculated, so it gives no barrier.", "perfect_crystal_r2SCAN": {"space_group": "F-43m (216)", "unstrained_cell_to_which_the_indices_refer": {"a_ang": 4.499, "b_ang": 4.499, "c_ang": 4.499, "alpha": 90.0, "beta": 90.0, "gamma": 90.0}, "bulk_modulus_at_fixed_shape_and_sites_GPa": 196, "unstrained_gap_eV": 2.18, "atoms": [{"element": "N", "neighbours_ang": "4 Ga at 1.948", "bader_charge_e": -1.66}, {"element": "Ga", "neighbours_ang": "4 N at 1.948", "bader_charge_e": 1.66}]}, "run_times": ["r²SCAN relaxation of the perfect crystal, in the DFT code (2 atoms): 8 s on 8 vCPUs (AMD EPYC).", "a search of paths of slip on the learned potential PET-MAD (10 atoms): 31 s on 16 vCPUs (AMD EPYC).", "r²SCAN single points of the perfect crystal, in the DFT code (16 atoms): 39 s on 8 vCPUs (AMD EPYC 9755).", "r²SCAN relaxations and single points along a slip, in the DFT code, 3 runs (16 atoms): 88 to 667 s each on 16 vCPUs (AMD EPYC 9755, Intel Xeon).", "HSE06 single points on r²SCAN's structures, in the DFT code (16 atoms): 507 s on 16 vCPUs (Intel Xeon).", "PBEsol search for the perfect crystal's volume, in the DFT code (2 atoms): 4 s on 8 vCPUs (AMD EPYC).", "PBEsol single points on r²SCAN's structures, in the DFT code (16 atoms): 113 s on 16 vCPUs (Intel Xeon).", "LDA search for the perfect crystal's volume, in the DFT code (2 atoms): 5 s on 8 vCPUs (AMD EPYC).", "LDA single points on r²SCAN's structures, in the DFT code (16 atoms): 75 s on 16 vCPUs (Intel Xeon)."]}